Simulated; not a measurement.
{"series": "Single impacts of Ar at 25 eV on bare faces of the class: oxide, along the normal, aimed at a point 0.1 Å from the middle of the widest gap between the top atoms", "what_changes": "the material or face, and with it the cell", "about": "These values are gathered from the members' own records, and the series may have further members that aren't given here. A pair of members is compared in the methods that have both. The methods disagree on it if two put it in opposite orders, each by more than any stated margin, and it's otherwise too close to tell if one is within that margin. Signs are counted likewise. A percentage is null where the mean size is within the margin. Agreement between methods doesn't show that they're right.", "quantities": [{"quantity": "the share of its energy that the projectile takes away, in %", "methods_and_checks": ["Each value is from one trajectory of a neutral atom into a slab at rest, by Born–Oppenheimer dynamics in VASP in the functional that is named. It hasn't been checked against measurements. The periodic cells are small, which can change what leaves and the damage. Such cells were tested against much larger ones with Ar, on a learned potential. Where either cell lost an atom off its top, both lost as many in about 70%. The counts of broken bonds differed by 28% of their mean. Bonds are judged by distance."], "members": [{"member": "bare MgO(100)", "note": "In r²SCAN: The Ar is reflected, and keeps 10.43 eV (41.7% of its energy). Nothing else leaves within 236 fs. No bond is left broken or new. Its own record lists a doubt.", "r²SCAN": 41.7}, {"member": "bare amorphous Al₂O₃", "note": "In r²SCAN: The Ar is reflected, and keeps 3.07 eV (12.3% of its energy). Nothing else leaves within 279 fs. Once relaxed, atoms of the slab that have moved by over 1 Å: 1 Al (it began 2.2 Å beneath the host's top). The furthest move is 1.46 Å. Bonds between its remaining atoms that are broken: 2 Al–O. New ones: 5 Al–O (1.94 to 2.13 Å). Its own record lists a doubt.", "r²SCAN": 12.3}, {"member": "bare amorphous InGaZnO₄", "note": "In r²SCAN: The Ar is reflected, and keeps 1.64 eV (6.6% of its energy). Nothing else leaves within 474 fs. Once relaxed, atoms of the slab that have moved by over 1 Å: 2 In, 2 Zn and 2 O (the deepest began 4.2 Å beneath the host's top). The furthest move is 2.57 Å. Bonds between its remaining atoms that are broken: 4 In–O, 4 Zn–O and 1 Ga–O. New ones: 5 In–O, 4 Zn–O and 2 Ga–O (1.86 to 2.41 Å). Its own record lists a doubt.", "r²SCAN": 6.6}, {"member": "bare monoclinic HfO₂(-111)", "note": "In r²SCAN: The Ar is reflected, and keeps 7.58 eV (30.3% of its energy). Nothing else leaves within 181 fs. No bond is left broken or new.", "r²SCAN": 30.3}]}, {"quantity": "the projectile's greatest depth beneath the host's highest atom, in Å", "methods_and_checks": ["Each value is from one trajectory of a neutral atom into a slab at rest, by Born–Oppenheimer dynamics in VASP in the functional that is named. It hasn't been checked against measurements."], "members": [{"member": "bare MgO(100)", "note": "Its own record lists a doubt.", "r²SCAN": 0.04}, {"member": "bare amorphous Al₂O₃", "note": "Its own record lists a doubt.", "r²SCAN": 1.7}, {"member": "bare amorphous InGaZnO₄", "note": "Its own record lists a doubt.", "r²SCAN": 3.08}, {"member": "bare monoclinic HfO₂(-111)", "r²SCAN": 0.98}]}, {"quantity": "the greatest kinetic energy of any of the slab's atoms, in eV", "methods_and_checks": ["Each value is from one trajectory of a neutral atom into a slab at rest, by Born–Oppenheimer dynamics in VASP in the functional that is named. It hasn't been checked against measurements."], "members": [{"member": "bare MgO(100)", "note": "Its own record lists a doubt.", "r²SCAN": 3.24}, {"member": "bare amorphous Al₂O₃", "note": "Its own record lists a doubt.", "r²SCAN": 8.4}, {"member": "bare amorphous InGaZnO₄", "note": "Its own record lists a doubt.", "r²SCAN": 6.26}, {"member": "bare monoclinic HfO₂(-111)", "r²SCAN": 3.85}]}, {"quantity": "the potential energy at the step with the greatest force on the projectile, in eV", "methods_and_checks": ["Single points in VASP on structures from one r²SCAN trajectory for each member, counted from the slab at rest and the projectile far away. All the methods share those structures, and what an impact leaves is partly chance, so their agreement doesn't make a jump between members a trend. No such energy has been checked against a measurement."], "members": [{"member": "bare MgO(100)", "note": "Its own record lists a doubt.", "r²SCAN": 11.63, "r²SCAN+rVV10": 11.45, "PBEsol": 10.99, "RPBE": 12.37}, {"member": "bare amorphous Al₂O₃", "note": "Its own record lists a doubt.", "r²SCAN": 8.43, "r²SCAN+rVV10": 8.26, "PBEsol": 7.97, "RPBE": 8.97}, {"member": "bare amorphous InGaZnO₄", "note": "Its own record lists a doubt.", "r²SCAN": 13.78, "r²SCAN+rVV10": 13.41, "PBEsol": 12.87, "RPBE": 14.66}, {"member": "bare monoclinic HfO₂(-111)", "r²SCAN": 13.88, "r²SCAN+rVV10": 13.62, "PBEsol": 12.93, "RPBE": 14.83}], "agreement": {"margin": 0.2, "all methods": {"on_each_member's_sign": {"agree": 4, "disagree": 0}, "on_each_pair's_order": {"agree": 5, "disagree": 0, "too_close_to_tell": 1}}, "r²SCAN+rVV10 against r²SCAN": {"on_each_member's_sign": {"agree": 4, "disagree": 0}, "on_each_pair's_order": {"agree": 5, "disagree": 0, "too_close_to_tell": 1}, "mean_difference": -0.245, "mean_absolute_difference_as_percent_of_the_mean_size": 2.1, "mean_absolute_difference_in_changes_between_members_as_percent_of_their_mean_size": 3.7}, "PBEsol against r²SCAN": {"on_each_member's_sign": {"agree": 4, "disagree": 0}, "on_each_pair's_order": {"agree": 5, "disagree": 0, "too_close_to_tell": 1}, "mean_difference": -0.74, "mean_absolute_difference_as_percent_of_the_mean_size": 6.2, "mean_absolute_difference_in_changes_between_members_as_percent_of_their_mean_size": 9.4}, "RPBE against r²SCAN": {"on_each_member's_sign": {"agree": 4, "disagree": 0}, "on_each_pair's_order": {"agree": 5, "disagree": 0, "too_close_to_tell": 1}, "mean_difference": 0.777, "mean_absolute_difference_as_percent_of_the_mean_size": 6.5, "mean_absolute_difference_in_changes_between_members_as_percent_of_their_mean_size": 7.4}}}, {"quantity": "the lasting energy of the relaxed slab and of all that left it, in eV", "methods_and_checks": ["Single points in VASP on structures from one r²SCAN trajectory for each member, counted from the slab at rest and the projectile far away. All the methods share those structures, and what an impact leaves is partly chance, so their agreement doesn't make a jump between members a trend. No such energy has been checked against a measurement. The periodic cells are small, which can change what leaves and the damage. Such cells were tested against much larger ones with Ar, on a learned potential. Where either cell lost an atom off its top, both lost as many in about 70%. The counts of broken bonds differed by 28% of their mean. Bonds are judged by distance."], "members": [{"member": "bare MgO(100)", "note": "No bond is left broken or new. Its own record lists a doubt."}, {"member": "bare amorphous Al₂O₃", "note": "Its own record lists a doubt.", "r²SCAN": 0.39, "r²SCAN+rVV10": 0.29, "PBEsol": 0.06, "RPBE": 0.51}, {"member": "bare amorphous InGaZnO₄", "note": "Its own record lists a doubt.", "r²SCAN": 2.18, "r²SCAN+rVV10": 2.15, "PBEsol": 1.98, "RPBE": 1.84}, {"member": "bare monoclinic HfO₂(-111)", "note": "No bond is left broken or new."}], "agreement": {"margin": 0.3, "all methods": {"on_each_member's_sign": {"agree": 1, "disagree": 0, "too_close_to_tell": 1}, "on_each_pair's_order": {"agree": 1, "disagree": 0}}, "r²SCAN+rVV10 against r²SCAN": {"on_each_member's_sign": {"agree": 1, "disagree": 0, "too_close_to_tell": 1}, "on_each_pair's_order": {"agree": 1, "disagree": 0}, "mean_difference": -0.065, "mean_absolute_difference_as_percent_of_the_mean_size": 5.1, "mean_absolute_difference_in_changes_between_members_as_percent_of_their_mean_size": 3.9}, "PBEsol against r²SCAN": {"on_each_member's_sign": {"agree": 1, "disagree": 0, "too_close_to_tell": 1}, "on_each_pair's_order": {"agree": 1, "disagree": 0}, "mean_difference": -0.265, "mean_absolute_difference_as_percent_of_the_mean_size": 20.6, "mean_absolute_difference_in_changes_between_members_as_percent_of_their_mean_size": 7.3}, "RPBE against r²SCAN": {"on_each_member's_sign": {"agree": 2, "disagree": 0}, "on_each_pair's_order": {"agree": 1, "disagree": 0}, "mean_difference": -0.11, "mean_absolute_difference_as_percent_of_the_mean_size": 17.9, "mean_absolute_difference_in_changes_between_members_as_percent_of_their_mean_size": 25.7}}}]}